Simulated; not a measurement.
{"formula": "Cs2Sn2Se5", "space_group": "C2/c", "property": "orbital make-up of the electronic states", "method": {"name": "r²SCAN+rVV10, with Löwdin's projections of the states", "program": "our DFT code", "known_error": "In our tests on 61 crystals, our DFT code and VASP agreed within 0.05 eV on a centre and 1 point on a share nine times in ten, but another choice of orbitals often changes a share by 10 to 60% of itself, and typically moves a centre by 0.1 eV, or by 0.3 for an early metal's d and 0.7 for a metal's p."}, "notes": ["Our DFT code projects the states on free atoms' orbitals, made orthogonal by Löwdin's method, and our own script averages over energy, so counts and shares are approximate.", "A shell's centre is the mean energy of the middle 80% of its filled states, over all its element's atoms, and its marks are the means around their 10% and 90% points. Its count includes its share of the bonds, so a formally empty shell has one too.", "Energies are from the valence-band top, and states are counted down to −17 eV. A shell may have gaps between its marks, so its centre is a mean and needn't be a level. Weight in a distant band can pull a mark far out, and the centre too.", "The shares of the highest filled and the lowest empty state are means over any states that are degenerate with them. Those within 0.3 eV can differ, since a flatter band nearby can outweigh that state.", "The rest of the states lies in shells that aren't named, such as most elements' outer s, or in no orbital, as between the atoms. Most metals' empty p shells aren't projected on, so their neighbours' counts and shares take in part of that weight.", "The empty d shell of Cs isn't projected on, so the other atoms' shares take in part of that weight.", "These states are calculated without spin–orbit coupling, which would split Cs 5p, Se 4p and Sn 5p.", "The remaining notes are on the crystal's structure and ground state.", "The gap in r²SCAN+rVV10 is typically 20 to 30% too narrow, by our tests."], "structure": {"cell": {"a": 11.655, "b": 8.73, "c": 12.41, "beta": 108.83}, "sites": [["Cs", "8f", 0.2335, 0.1741, 0.3235], ["Sn", "8f", 0.0973, 0.3516, 0.9433], ["Se", "4e", 0, 0.7991, 0.25], ["Se", "8f", 0.0084, 0.3682, 0.1104], ["Se", "8f", 0.1854, 0.0651, 0.0317]], "relaxed_in": "r²SCAN+rVV10", "starting_structure": "a guess, made by putting other elements into another crystal's structure, and relaxing or resizing it with learned potentials"}, "values": {"filled_shells": {"Cs 5p": {"electrons_per_atom": 6.0, "centre_eV": -7.52, "lower_mark_eV": -7.7, "upper_mark_eV": -7.1}, "Sn 5s": {"electrons_per_atom": 1.3, "centre_eV": -7.27, "lower_mark_eV": -12.9, "upper_mark_eV": -5.3}, "Sn 5p": {"electrons_per_atom": 2.1, "centre_eV": null, "lower_mark_eV": null, "upper_mark_eV": -1.6}, "Se 4p": {"electrons_per_atom": 4.7, "centre_eV": -1.5, "lower_mark_eV": -4.5, "upper_mark_eV": -0.3}}, "shares_within_0.3_eV_of_the_valence_band_top_percent": {"Se 4p": 96, "Sn 5p": 1, "the rest": 3}, "shares_within_0.3_eV_of_the_conduction_band_bottom_percent": {"Se 4p": 53, "Sn 5s": 27, "Sn 5p": 6, "the rest": 14}, "shares_of_the_highest_filled_state_percent": {"Se 4p": 96, "Sn 5p": 1, "Sn 5s": 1, "the rest": 3}, "shares_of_the_lowest_empty_state_percent": {"Se 4p": 48, "Sn 5s": 23, "Sn 5p": 2, "the rest": 26}}, "ground_state": {"method": "r²SCAN+rVV10", "program": "our DFT code", "energy_above_hull_meV_per_atom": 0, "magnetic_order": "none"}, "notes_on_the_results": {"notes": ["Part of Sn 5p lies far down, among the s bands, which pull its lower mark down to −12.2 eV, and can pull its centre too, which comes out at −4.59 eV, so neither is given as a value.", "The highest energy at which Cs 5p holds most of the states is −7.28 eV, with no empty range between that and the next filled states."]}, "run_times": {"this_property": ["Our DFT code, r²SCAN+rVV10 single point with density of states (18 atoms, 48 k-points, 320-point k-mesh for the density of states): 1.8 min on 16 vCPUs (Intel Xeon)."]}}